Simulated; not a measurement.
{"series": "Thermal ALD on C54-TiSi₂(111) with SiH2Cl2", "what_changes": "the metal's precursor", "about": "These values are gathered from the members' own records, and the series may have further members that aren't given here. A pair of members is compared in the methods that have both. The methods disagree on it if two put it in opposite orders, each by more than any stated margin, and it's otherwise too close to tell if one is within that margin. Signs are counted likewise. A percentage is null where the mean size is within the margin. Agreement between methods doesn't show that they're right.", "quantities": [{"quantity": "the lowest temperature at which the precursor by itself goes on depositing its metal, or a carbide, nitride, oxide or phosphide of it, in K", "methods_and_checks": ["Our own mean-field simulations of thermal ALD on one face of the film, every 25 °C from 50 to 650 °C, with rate constants from plane-wave DFT: rev-vdW-DF2's structures and vibrations, and each functional's single points. Doses are 10 Pa of the precursor for 2 s and 100 Pa of each co-reactant for 10 s. optB88-vdW is close kin to rev-vdW-DF2, and RPBE has no dispersion, which can give a molecule a false barrier to landing. The model has only the film's own surface and buries free carbon only where a quantity says so, so it can miss the decomposition that ends a real window. It assumes that by-products never return, so that an uphill cycle can run, that a dose of Si or B limits itself, and that just one layer of a compound film can react in a cycle, and mixes freely. It also assumes that H and a co-reactant's own species don't crowd the precursor's, though in DFT's layers they do. Many windows rest on that, so a note gives rev-vdW-DF2's value with shared crowding where it differs. Each cycle has its own list of steps, whose choice can change a carbon-bearing precursor's growth hundreds of times, and decide whether there is any. A full layer can jam, since a step's products need their whole size in it, which can give a false lack of growth. Growth can be very sensitive to those sizes: making one residue 7% smaller cut one cycle's a hundredfold, and giving fragments that differ only in H their own sizes, in place of one, moved some onsets by over 200 K, in several functionals alike. Growth counts as the film's where it's near its composition, the precursor doesn't go on depositing with its residues, and no one foreign solid stays favoured, with over one atom a nm² of its foreign elements on the face, through all the doses (in unlimited growth, the precursor's) of the last cycle, or of most of the last ones where they swing. One usually is after some dose, so a real film may be impure. Growth doesn't count as self-limited where a longer dose of the precursor, or of a co-reactant with Al or Zn, was found to raise the deposit steeply, to several layers. All four functionals put every checked deposition from a halide, a carbonyl or RuO4 too far uphill, by about half of its enthalpy's mean size, so a lack of growth, or etching, may be false even where they agree. This model missed our pass mark against published processes (70% of each outcome right, and temperatures within 50 K, better than guessing their median and 75% in order). So did an earlier version, whose cases guided its changes. It ran at its own doses, on flat faces, and is fitted to no case, but wasn't built blind to any. Growth counted, self-limited or not, at any temperature that the paper tried, unless one foreign solid stayed favoured. The figures are rev-vdW-DF2's. Its new cases are too few for a pass. Of 6 processes that grew the metal, it grew it in 3, but all of those are just old cases with one more dose. In 6 that grew an oxide or a nitride, it grew no metal, but nothing else either. For 7 precursors, its temperatures of decomposition were a mean 219 K from the published ones (42% of the absolute temperature; +162 K with its sign), or 120 K (23%; +40 K) if their carbon can become graphite, against 85 K for guessing their median. Many of the published ones are only upper bounds, and one is disputed. On the old cases, which are no test of the changes, it grew the metal in 19 of the 24 that did (RPBE in 4, and rev-vdW-DF2 in 2 if every adsorbate crowds every other), and wrongly in 3 of the 11 that didn't. It was off by 78 K (16%; +58 K) in 18 lowest reported temperatures of growth, against 47 K for guessing, and by 267 K (50%; +255 K) in 8 of decomposition, or 126 K (24%; +37 K) with graphite, against 86 K. Temperatures outside 50 to 650 °C count as those ends, and without graphite 9 of the 15 precursors didn't decompose below 650 °C. Most of the processes that grew the metal burn the ligands of Ru, Rh or Ir, and none confirms the model's growth from a chloride, or of a silicide or an aluminide. The model also missed our pass mark on published processes for Co, Cu, Ni, Pt, W and four nitrides, with no silicide or aluminide among them. They were listed beforehand, but the model was then changed after runs on closely related cycles, and a few weren't calculated. In rev-vdW-DF2 it grew the metal in 13 of 15 that did (7 if every adsorbate crowds every other, and 4 in RPBE), though two of those were only a Cu precursor's own decomposition. The count stayed at 13 until more of nitrogen's steps were added, which made it 14, but that came after these results had been seen, so the gain is no test. It grew the metal in just 2 of 12 more that had been set aside as poorer tests. It grew a conducting nitride in 2 of 10 that did, and only from 450 °C. Of 28 that gave an oxide, another nitride or nothing, it wrongly grew the conductor in 11 (4 with that crowding), and nothing in 14. With O₂ or O₃ as the only co-reactant, all 12 processes of Co, Cu, Ni and W really gave oxides, but it gave the metal in 7. It was off by a mean 122 K (23% of the absolute temperature; +89 K with its sign) in 11 lowest reported temperatures of growth, most of all on the nitrides, against 79 K for guessing their median. In 11 temperatures of decomposition, many only bounds and none on Cu or Ni, it was off by 264 K (51%; +264 K), or 135 K (26%; +84 K) with graphite, against 66 K. Those figures count as 650 °C the 2 that didn't grow below that, and the 7 that didn't decompose (1 with graphite)."], "members": [{"member": "Ti(C6H6)2", "note": "No temperature can be given in rev-vdW-DF2, r²SCAN+rVV10, optB88-vdW and RPBE. The precursor's carbon has no sink in the model's main runs, so any that stays shuts the face, and limits the growth by assumption. A lack of deposition by the precursor alone, or a window's upper end, is therefore no sign that it's stable. In the other limit, if its carbon can also become graphite with no barrier, which may be too easy, the precursor alone first goes on depositing at 425 °C in rev-vdW-DF2. Only bare C atoms and chains become graphite, so any other fragments can jam the face, and delay that by over 100 K."}, {"member": "Ti(CH3)2Cp2", "note": "No temperature can be given in rev-vdW-DF2, r²SCAN+rVV10, optB88-vdW and RPBE. The precursor's carbon has no sink in the model's main runs, so any that stays shuts the face, and limits the growth by assumption. A lack of deposition by the precursor alone, or a window's upper end, is therefore no sign that it's stable. In the other limit, if its carbon can also become graphite with no barrier, which may be too easy, the precursor alone first goes on depositing at 475 °C in rev-vdW-DF2. Only bare C atoms and chains become graphite, so any other fragments can jam the face, and delay that by over 100 K."}, {"member": "Ti(CH3)Cl3", "note": "No temperature can be given in rev-vdW-DF2, r²SCAN+rVV10, optB88-vdW and RPBE. The precursor's carbon has no sink in the model's main runs, so any that stays shuts the face, and limits the growth by assumption. A lack of deposition by the precursor alone, or a window's upper end, is therefore no sign that it's stable. In the other limit, if its carbon can also become graphite with no barrier, which may be too easy, the precursor alone first goes on depositing at 200 °C in rev-vdW-DF2. Only bare C atoms and chains become graphite, so any other fragments can jam the face, and delay that by over 100 K. Near or below the simulated amounts of C*, DFT's layers rebuild the face or react, so their saturation is unsure, and a real face may go on reacting."}, {"member": "Ti(CH3CH(CH3)O)4", "note": "No temperature can be given in rev-vdW-DF2, r²SCAN+rVV10, optB88-vdW and RPBE. The precursor's carbon has no sink in the model's main runs, so any that stays shuts the face, and limits the growth by assumption. A lack of deposition by the precursor alone, or a window's upper end, is therefore no sign that it's stable. In the other limit, if its carbon can also become graphite with no barrier, which may be too easy, the precursor alone first goes on depositing at 650 °C in rev-vdW-DF2. Only bare C atoms and chains become graphite, so any other fragments can jam the face, and delay that by over 100 K. Near or below the simulated amounts of O*, DFT's layers rebuild the face or react, so their saturation is unsure, and a real face may go on reacting."}, {"member": "Ti(N(CH3)2)2Cl2", "note": "No temperature can be given in RPBE. Any metal from the precursor by itself grows at this compound face's rates, though it would soon cover the face, so such growth may be false. The precursor's carbon has no sink in the model's main runs, so any that stays shuts the face, and limits the growth by assumption. A lack of deposition by the precursor alone, or a window's upper end, is therefore no sign that it's stable. In the other limit, if its carbon can also become graphite with no barrier, which may be too easy, the precursor alone first goes on depositing at 225 °C in rev-vdW-DF2. Only bare C atoms and chains become graphite, so any other fragments can jam the face, and delay that by over 100 K. Near or below the simulated amounts of C*, DFT's layers rebuild the face or react, so their saturation is unsure, and a real face may go on reacting.", "rev-vdW-DF2": 523.0, "r²SCAN+rVV10": 573.0, "optB88-vdW": 548.0}, {"member": "Ti(N(CH3)2)3Cp", "note": "No temperature can be given in rev-vdW-DF2, r²SCAN+rVV10, optB88-vdW and RPBE. The precursor's carbon has no sink in the model's main runs, so any that stays shuts the face, and limits the growth by assumption. A lack of deposition by the precursor alone, or a window's upper end, is therefore no sign that it's stable. In the other limit, if its carbon can also become graphite with no barrier, which may be too easy, the precursor alone first goes on depositing at 575 °C in rev-vdW-DF2. Only bare C atoms and chains become graphite, so any other fragments can jam the face, and delay that by over 100 K."}, {"member": "Ti(N(CH3)2)4", "note": "No temperature can be given in RPBE. With shared crowding, 448 K. Any metal from the precursor by itself grows at this compound face's rates, though it would soon cover the face, so such growth may be false. The precursor's carbon has no sink in the model's main runs, so any that stays shuts the face, and limits the growth by assumption. A lack of deposition by the precursor alone, or a window's upper end, is therefore no sign that it's stable. In the other limit, if its carbon can also become graphite with no barrier, which may be too easy, the precursor alone first goes on depositing at 150 °C in rev-vdW-DF2. Only bare C atoms and chains become graphite, so any other fragments can jam the face, and delay that by over 100 K. Near or below the simulated amounts of C*, DFT's layers rebuild the face or react, so their saturation is unsure, and a real face may go on reacting.", "rev-vdW-DF2": 523.0, "r²SCAN+rVV10": 523.0}, {"member": "TiBr4", "note": "None up to 923 K in rev-vdW-DF2, r²SCAN+rVV10, optB88-vdW and RPBE."}, {"member": "TiCl4", "note": "None up to 923 K in rev-vdW-DF2, r²SCAN+rVV10, optB88-vdW and RPBE. Near or below the simulated amounts of Cl*, DFT's layers rebuild the face or react, so their saturation is unsure, and a real face may go on reacting."}, {"member": "TiCpCl3", "note": "No temperature can be given in rev-vdW-DF2, r²SCAN+rVV10, optB88-vdW and RPBE. The precursor's carbon has no sink in the model's main runs, so any that stays shuts the face, and limits the growth by assumption. A lack of deposition by the precursor alone, or a window's upper end, is therefore no sign that it's stable. In the other limit, if its carbon can also become graphite with no barrier, which may be too easy, the precursor alone first goes on depositing at 475 °C in rev-vdW-DF2. Only bare C atoms and chains become graphite, so any other fragments can jam the face, and delay that by over 100 K. Near or below the simulated amounts of C* and Cl*, DFT's layers rebuild the face or react, so their saturation is unsure, and a real face may go on reacting."}, {"member": "TiF4", "note": "None up to 923 K in rev-vdW-DF2, r²SCAN+rVV10, optB88-vdW and RPBE. TiF3 leaves as fast as its vapour pressure in the model allows at 375 to 400 °C in r²SCAN+rVV10; 325 to 350 °C in optB88-vdW. That rate is an upper bound, and the pressure can be several powers of ten off, so any etching, onset or end of growth there is unsure."}, {"member": "TiI4", "note": "None up to 923 K in rev-vdW-DF2, r²SCAN+rVV10, optB88-vdW and RPBE."}]}, {"quantity": "the lowest temperature at which one dose of the precursor by itself leaves a C atom a nm² in broken ligands, in K", "methods_and_checks": ["Our own mean-field simulations of thermal ALD on one face of the film, every 25 °C from 50 to 650 °C, with rate constants from plane-wave DFT: rev-vdW-DF2's structures and vibrations, and each functional's single points. Doses are 10 Pa of the precursor for 2 s and 100 Pa of each co-reactant for 10 s. optB88-vdW is close kin to rev-vdW-DF2, and RPBE has no dispersion, which can give a molecule a false barrier to landing. The model has only the film's own surface and buries free carbon only where a quantity says so, so it can miss the decomposition that ends a real window. It assumes that by-products never return, so that an uphill cycle can run, that a dose of Si or B limits itself, and that just one layer of a compound film can react in a cycle, and mixes freely. It also assumes that H and a co-reactant's own species don't crowd the precursor's, though in DFT's layers they do. Many windows rest on that, so a note gives rev-vdW-DF2's value with shared crowding where it differs. Each cycle has its own list of steps, whose choice can change a carbon-bearing precursor's growth hundreds of times, and decide whether there is any. A full layer can jam, since a step's products need their whole size in it, which can give a false lack of growth. Growth can be very sensitive to those sizes: making one residue 7% smaller cut one cycle's a hundredfold, and giving fragments that differ only in H their own sizes, in place of one, moved some onsets by over 200 K, in several functionals alike. Growth counts as the film's where it's near its composition, the precursor doesn't go on depositing with its residues, and no one foreign solid stays favoured, with over one atom a nm² of its foreign elements on the face, through all the doses (in unlimited growth, the precursor's) of the last cycle, or of most of the last ones where they swing. One usually is after some dose, so a real film may be impure. Growth doesn't count as self-limited where a longer dose of the precursor, or of a co-reactant with Al or Zn, was found to raise the deposit steeply, to several layers. All four functionals put every checked deposition from a halide, a carbonyl or RuO4 too far uphill, by about half of its enthalpy's mean size, so a lack of growth, or etching, may be false even where they agree. This model missed our pass mark against published processes (70% of each outcome right, and temperatures within 50 K, better than guessing their median and 75% in order). So did an earlier version, whose cases guided its changes. It ran at its own doses, on flat faces, and is fitted to no case, but wasn't built blind to any. Growth counted, self-limited or not, at any temperature that the paper tried, unless one foreign solid stayed favoured. The figures are rev-vdW-DF2's. Its new cases are too few for a pass. Of 6 processes that grew the metal, it grew it in 3, but all of those are just old cases with one more dose. In 6 that grew an oxide or a nitride, it grew no metal, but nothing else either. For 7 precursors, its temperatures of decomposition were a mean 219 K from the published ones (42% of the absolute temperature; +162 K with its sign), or 120 K (23%; +40 K) if their carbon can become graphite, against 85 K for guessing their median. Many of the published ones are only upper bounds, and one is disputed. On the old cases, which are no test of the changes, it grew the metal in 19 of the 24 that did (RPBE in 4, and rev-vdW-DF2 in 2 if every adsorbate crowds every other), and wrongly in 3 of the 11 that didn't. It was off by 78 K (16%; +58 K) in 18 lowest reported temperatures of growth, against 47 K for guessing, and by 267 K (50%; +255 K) in 8 of decomposition, or 126 K (24%; +37 K) with graphite, against 86 K. Temperatures outside 50 to 650 °C count as those ends, and without graphite 9 of the 15 precursors didn't decompose below 650 °C. Most of the processes that grew the metal burn the ligands of Ru, Rh or Ir, and none confirms the model's growth from a chloride, or of a silicide or an aluminide. The model also missed our pass mark on published processes for Co, Cu, Ni, Pt, W and four nitrides, with no silicide or aluminide among them. They were listed beforehand, but the model was then changed after runs on closely related cycles, and a few weren't calculated. In rev-vdW-DF2 it grew the metal in 13 of 15 that did (7 if every adsorbate crowds every other, and 4 in RPBE), though two of those were only a Cu precursor's own decomposition. The count stayed at 13 until more of nitrogen's steps were added, which made it 14, but that came after these results had been seen, so the gain is no test. It grew the metal in just 2 of 12 more that had been set aside as poorer tests. It grew a conducting nitride in 2 of 10 that did, and only from 450 °C. Of 28 that gave an oxide, another nitride or nothing, it wrongly grew the conductor in 11 (4 with that crowding), and nothing in 14. With O₂ or O₃ as the only co-reactant, all 12 processes of Co, Cu, Ni and W really gave oxides, but it gave the metal in 7. It was off by a mean 122 K (23% of the absolute temperature; +89 K with its sign) in 11 lowest reported temperatures of growth, most of all on the nitrides, against 79 K for guessing their median. In 11 temperatures of decomposition, many only bounds and none on Cu or Ni, it was off by 264 K (51%; +264 K), or 135 K (26%; +84 K) with graphite, against 66 K. Those figures count as 650 °C the 2 that didn't grow below that, and the 7 that didn't decompose (1 with graphite)."], "members": [{"member": "Ti(C6H6)2", "note": "None up to 923 K in RPBE. Perhaps lower in rev-vdW-DF2, r²SCAN+rVV10 and optB88-vdW. The precursor's carbon has no sink in the model's main runs, so any that stays shuts the face, and limits the growth by assumption. A lack of deposition by the precursor alone, or a window's upper end, is therefore no sign that it's stable. In the other limit, if its carbon can also become graphite with no barrier, which may be too easy, the precursor alone first goes on depositing at 425 °C in rev-vdW-DF2. Only bare C atoms and chains become graphite, so any other fragments can jam the face, and delay that by over 100 K.", "rev-vdW-DF2": 323.0, "r²SCAN+rVV10": 323.0, "optB88-vdW": 323.0}, {"member": "Ti(CH3)2Cp2", "note": "None up to 923 K in RPBE. Perhaps lower in rev-vdW-DF2, r²SCAN+rVV10 and optB88-vdW. The precursor's carbon has no sink in the model's main runs, so any that stays shuts the face, and limits the growth by assumption. A lack of deposition by the precursor alone, or a window's upper end, is therefore no sign that it's stable. In the other limit, if its carbon can also become graphite with no barrier, which may be too easy, the precursor alone first goes on depositing at 475 °C in rev-vdW-DF2. Only bare C atoms and chains become graphite, so any other fragments can jam the face, and delay that by over 100 K.", "rev-vdW-DF2": 323.0, "r²SCAN+rVV10": 323.0, "optB88-vdW": 323.0}, {"member": "Ti(CH3)Cl3", "note": "None up to 923 K in RPBE. Perhaps lower in rev-vdW-DF2, r²SCAN+rVV10 and optB88-vdW. The precursor's carbon has no sink in the model's main runs, so any that stays shuts the face, and limits the growth by assumption. A lack of deposition by the precursor alone, or a window's upper end, is therefore no sign that it's stable. In the other limit, if its carbon can also become graphite with no barrier, which may be too easy, the precursor alone first goes on depositing at 200 °C in rev-vdW-DF2. Only bare C atoms and chains become graphite, so any other fragments can jam the face, and delay that by over 100 K. Near or below the simulated amounts of C*, DFT's layers rebuild the face or react, so their saturation is unsure, and a real face may go on reacting.", "rev-vdW-DF2": 323.0, "r²SCAN+rVV10": 323.0, "optB88-vdW": 323.0}, {"member": "Ti(CH3CH(CH3)O)4", "note": "None up to 923 K in RPBE. With shared crowding, 398 K. The precursor's carbon has no sink in the model's main runs, so any that stays shuts the face, and limits the growth by assumption. A lack of deposition by the precursor alone, or a window's upper end, is therefore no sign that it's stable. In the other limit, if its carbon can also become graphite with no barrier, which may be too easy, the precursor alone first goes on depositing at 650 °C in rev-vdW-DF2. Only bare C atoms and chains become graphite, so any other fragments can jam the face, and delay that by over 100 K. Near or below the simulated amounts of O*, DFT's layers rebuild the face or react, so their saturation is unsure, and a real face may go on reacting.", "rev-vdW-DF2": 373.0, "r²SCAN+rVV10": 398.0, "optB88-vdW": 398.0}, {"member": "Ti(N(CH3)2)2Cl2", "note": "None up to 923 K in RPBE. With shared crowding, 398 K. Any metal from the precursor by itself grows at this compound face's rates, though it would soon cover the face, so such growth may be false. The precursor's carbon has no sink in the model's main runs, so any that stays shuts the face, and limits the growth by assumption. A lack of deposition by the precursor alone, or a window's upper end, is therefore no sign that it's stable. In the other limit, if its carbon can also become graphite with no barrier, which may be too easy, the precursor alone first goes on depositing at 225 °C in rev-vdW-DF2. Only bare C atoms and chains become graphite, so any other fragments can jam the face, and delay that by over 100 K. Near or below the simulated amounts of C*, DFT's layers rebuild the face or react, so their saturation is unsure, and a real face may go on reacting.", "rev-vdW-DF2": 373.0, "r²SCAN+rVV10": 423.0, "optB88-vdW": 423.0}, {"member": "Ti(N(CH3)2)3Cp", "note": "None up to 923 K in RPBE. With shared crowding, 423 K. The precursor's carbon has no sink in the model's main runs, so any that stays shuts the face, and limits the growth by assumption. A lack of deposition by the precursor alone, or a window's upper end, is therefore no sign that it's stable. In the other limit, if its carbon can also become graphite with no barrier, which may be too easy, the precursor alone first goes on depositing at 575 °C in rev-vdW-DF2. Only bare C atoms and chains become graphite, so any other fragments can jam the face, and delay that by over 100 K.", "rev-vdW-DF2": 398.0, "r²SCAN+rVV10": 423.0, "optB88-vdW": 423.0}, {"member": "Ti(N(CH3)2)4", "note": "None up to 923 K in RPBE. Perhaps lower in rev-vdW-DF2 and optB88-vdW. Any metal from the precursor by itself grows at this compound face's rates, though it would soon cover the face, so such growth may be false. The precursor's carbon has no sink in the model's main runs, so any that stays shuts the face, and limits the growth by assumption. A lack of deposition by the precursor alone, or a window's upper end, is therefore no sign that it's stable. In the other limit, if its carbon can also become graphite with no barrier, which may be too easy, the precursor alone first goes on depositing at 150 °C in rev-vdW-DF2. Only bare C atoms and chains become graphite, so any other fragments can jam the face, and delay that by over 100 K. Near or below the simulated amounts of C*, DFT's layers rebuild the face or react, so their saturation is unsure, and a real face may go on reacting.", "rev-vdW-DF2": 323.0, "r²SCAN+rVV10": 348.0, "optB88-vdW": 323.0}, {"member": "TiCpCl3", "note": "None up to 923 K in RPBE. The precursor's carbon has no sink in the model's main runs, so any that stays shuts the face, and limits the growth by assumption. A lack of deposition by the precursor alone, or a window's upper end, is therefore no sign that it's stable. In the other limit, if its carbon can also become graphite with no barrier, which may be too easy, the precursor alone first goes on depositing at 475 °C in rev-vdW-DF2. Only bare C atoms and chains become graphite, so any other fragments can jam the face, and delay that by over 100 K. Near or below the simulated amounts of C* and Cl*, DFT's layers rebuild the face or react, so their saturation is unsure, and a real face may go on reacting.", "rev-vdW-DF2": 623.0, "r²SCAN+rVV10": 648.0}]}, {"quantity": "the lowest temperature at which the precursor by itself goes on depositing if its carbon can also become graphite with no barrier, in K", "methods_and_checks": ["Our own mean-field simulations of thermal ALD on one face of the film, every 25 °C from 50 to 650 °C, with rate constants from plane-wave DFT: rev-vdW-DF2's structures and vibrations, and each functional's single points. Doses are 10 Pa of the precursor for 2 s and 100 Pa of each co-reactant for 10 s. optB88-vdW is close kin to rev-vdW-DF2, and RPBE has no dispersion, which can give a molecule a false barrier to landing. The model has only the film's own surface and buries free carbon only where a quantity says so, so it can miss the decomposition that ends a real window. It assumes that by-products never return, so that an uphill cycle can run, that a dose of Si or B limits itself, and that just one layer of a compound film can react in a cycle, and mixes freely. It also assumes that H and a co-reactant's own species don't crowd the precursor's, though in DFT's layers they do. Many windows rest on that, so a note gives rev-vdW-DF2's value with shared crowding where it differs. Each cycle has its own list of steps, whose choice can change a carbon-bearing precursor's growth hundreds of times, and decide whether there is any. A full layer can jam, since a step's products need their whole size in it, which can give a false lack of growth. Growth can be very sensitive to those sizes: making one residue 7% smaller cut one cycle's a hundredfold, and giving fragments that differ only in H their own sizes, in place of one, moved some onsets by over 200 K, in several functionals alike. Growth counts as the film's where it's near its composition, the precursor doesn't go on depositing with its residues, and no one foreign solid stays favoured, with over one atom a nm² of its foreign elements on the face, through all the doses (in unlimited growth, the precursor's) of the last cycle, or of most of the last ones where they swing. One usually is after some dose, so a real film may be impure. Growth doesn't count as self-limited where a longer dose of the precursor, or of a co-reactant with Al or Zn, was found to raise the deposit steeply, to several layers. All four functionals put every checked deposition from a halide, a carbonyl or RuO4 too far uphill, by about half of its enthalpy's mean size, so a lack of growth, or etching, may be false even where they agree. This model missed our pass mark against published processes (70% of each outcome right, and temperatures within 50 K, better than guessing their median and 75% in order). So did an earlier version, whose cases guided its changes. It ran at its own doses, on flat faces, and is fitted to no case, but wasn't built blind to any. Growth counted, self-limited or not, at any temperature that the paper tried, unless one foreign solid stayed favoured. The figures are rev-vdW-DF2's. Its new cases are too few for a pass. Of 6 processes that grew the metal, it grew it in 3, but all of those are just old cases with one more dose. In 6 that grew an oxide or a nitride, it grew no metal, but nothing else either. For 7 precursors, its temperatures of decomposition were a mean 219 K from the published ones (42% of the absolute temperature; +162 K with its sign), or 120 K (23%; +40 K) if their carbon can become graphite, against 85 K for guessing their median. Many of the published ones are only upper bounds, and one is disputed. On the old cases, which are no test of the changes, it grew the metal in 19 of the 24 that did (RPBE in 4, and rev-vdW-DF2 in 2 if every adsorbate crowds every other), and wrongly in 3 of the 11 that didn't. It was off by 78 K (16%; +58 K) in 18 lowest reported temperatures of growth, against 47 K for guessing, and by 267 K (50%; +255 K) in 8 of decomposition, or 126 K (24%; +37 K) with graphite, against 86 K. Temperatures outside 50 to 650 °C count as those ends, and without graphite 9 of the 15 precursors didn't decompose below 650 °C. Most of the processes that grew the metal burn the ligands of Ru, Rh or Ir, and none confirms the model's growth from a chloride, or of a silicide or an aluminide. The model also missed our pass mark on published processes for Co, Cu, Ni, Pt, W and four nitrides, with no silicide or aluminide among them. They were listed beforehand, but the model was then changed after runs on closely related cycles, and a few weren't calculated. In rev-vdW-DF2 it grew the metal in 13 of 15 that did (7 if every adsorbate crowds every other, and 4 in RPBE), though two of those were only a Cu precursor's own decomposition. The count stayed at 13 until more of nitrogen's steps were added, which made it 14, but that came after these results had been seen, so the gain is no test. It grew the metal in just 2 of 12 more that had been set aside as poorer tests. It grew a conducting nitride in 2 of 10 that did, and only from 450 °C. Of 28 that gave an oxide, another nitride or nothing, it wrongly grew the conductor in 11 (4 with that crowding), and nothing in 14. With O₂ or O₃ as the only co-reactant, all 12 processes of Co, Cu, Ni and W really gave oxides, but it gave the metal in 7. It was off by a mean 122 K (23% of the absolute temperature; +89 K with its sign) in 11 lowest reported temperatures of growth, most of all on the nitrides, against 79 K for guessing their median. In 11 temperatures of decomposition, many only bounds and none on Cu or Ni, it was off by 264 K (51%; +264 K), or 135 K (26%; +84 K) with graphite, against 66 K. Those figures count as 650 °C the 2 that didn't grow below that, and the 7 that didn't decompose (1 with graphite)."], "members": [{"member": "Ti(C6H6)2", "note": "No temperature can be given in RPBE. The precursor's carbon has no sink in the model's main runs, so any that stays shuts the face, and limits the growth by assumption. A lack of deposition by the precursor alone, or a window's upper end, is therefore no sign that it's stable. In the other limit, if its carbon can also become graphite with no barrier, which may be too easy, the precursor alone first goes on depositing at 425 °C in rev-vdW-DF2. Only bare C atoms and chains become graphite, so any other fragments can jam the face, and delay that by over 100 K.", "rev-vdW-DF2": 698.0, "r²SCAN+rVV10": 748.0, "optB88-vdW": 723.0}, {"member": "Ti(CH3)2Cp2", "note": "No temperature can be given in RPBE. The precursor's carbon has no sink in the model's main runs, so any that stays shuts the face, and limits the growth by assumption. A lack of deposition by the precursor alone, or a window's upper end, is therefore no sign that it's stable. In the other limit, if its carbon can also become graphite with no barrier, which may be too easy, the precursor alone first goes on depositing at 475 °C in rev-vdW-DF2. Only bare C atoms and chains become graphite, so any other fragments can jam the face, and delay that by over 100 K.", "rev-vdW-DF2": 748.0, "r²SCAN+rVV10": 748.0, "optB88-vdW": 723.0}, {"member": "Ti(CH3)Cl3", "note": "No temperature can be given in RPBE. The precursor's carbon has no sink in the model's main runs, so any that stays shuts the face, and limits the growth by assumption. A lack of deposition by the precursor alone, or a window's upper end, is therefore no sign that it's stable. In the other limit, if its carbon can also become graphite with no barrier, which may be too easy, the precursor alone first goes on depositing at 200 °C in rev-vdW-DF2. Only bare C atoms and chains become graphite, so any other fragments can jam the face, and delay that by over 100 K. Near or below the simulated amounts of C*, DFT's layers rebuild the face or react, so their saturation is unsure, and a real face may go on reacting.", "r²SCAN+rVV10": 523.0}, {"member": "Ti(CH3CH(CH3)O)4", "note": "No temperature can be given in r²SCAN+rVV10, optB88-vdW and RPBE. With shared crowding, none. The precursor's carbon has no sink in the model's main runs, so any that stays shuts the face, and limits the growth by assumption. A lack of deposition by the precursor alone, or a window's upper end, is therefore no sign that it's stable. In the other limit, if its carbon can also become graphite with no barrier, which may be too easy, the precursor alone first goes on depositing at 650 °C in rev-vdW-DF2. Only bare C atoms and chains become graphite, so any other fragments can jam the face, and delay that by over 100 K. Near or below the simulated amounts of O*, DFT's layers rebuild the face or react, so their saturation is unsure, and a real face may go on reacting.", "rev-vdW-DF2": 923.0}, {"member": "Ti(N(CH3)2)2Cl2", "note": "No temperature can be given in RPBE. Any metal from the precursor by itself grows at this compound face's rates, though it would soon cover the face, so such growth may be false. The precursor's carbon has no sink in the model's main runs, so any that stays shuts the face, and limits the growth by assumption. A lack of deposition by the precursor alone, or a window's upper end, is therefore no sign that it's stable. In the other limit, if its carbon can also become graphite with no barrier, which may be too easy, the precursor alone first goes on depositing at 225 °C in rev-vdW-DF2. Only bare C atoms and chains become graphite, so any other fragments can jam the face, and delay that by over 100 K. Near or below the simulated amounts of C*, DFT's layers rebuild the face or react, so their saturation is unsure, and a real face may go on reacting.", "rev-vdW-DF2": 498.0, "r²SCAN+rVV10": 523.0, "optB88-vdW": 498.0}, {"member": "Ti(N(CH3)2)3Cp", "note": "No temperature can be given in RPBE. With shared crowding, none. The precursor's carbon has no sink in the model's main runs, so any that stays shuts the face, and limits the growth by assumption. A lack of deposition by the precursor alone, or a window's upper end, is therefore no sign that it's stable. In the other limit, if its carbon can also become graphite with no barrier, which may be too easy, the precursor alone first goes on depositing at 575 °C in rev-vdW-DF2. Only bare C atoms and chains become graphite, so any other fragments can jam the face, and delay that by over 100 K.", "rev-vdW-DF2": 848.0, "r²SCAN+rVV10": 773.0, "optB88-vdW": 723.0}, {"member": "Ti(N(CH3)2)4", "note": "No temperature can be given in RPBE. Any metal from the precursor by itself grows at this compound face's rates, though it would soon cover the face, so such growth may be false. The precursor's carbon has no sink in the model's main runs, so any that stays shuts the face, and limits the growth by assumption. A lack of deposition by the precursor alone, or a window's upper end, is therefore no sign that it's stable. In the other limit, if its carbon can also become graphite with no barrier, which may be too easy, the precursor alone first goes on depositing at 150 °C in rev-vdW-DF2. Only bare C atoms and chains become graphite, so any other fragments can jam the face, and delay that by over 100 K. Near or below the simulated amounts of C*, DFT's layers rebuild the face or react, so their saturation is unsure, and a real face may go on reacting.", "rev-vdW-DF2": 423.0, "r²SCAN+rVV10": 448.0, "optB88-vdW": 423.0}, {"member": "TiCpCl3", "note": "No temperature can be given in RPBE. With shared crowding, 923 K. The precursor's carbon has no sink in the model's main runs, so any that stays shuts the face, and limits the growth by assumption. A lack of deposition by the precursor alone, or a window's upper end, is therefore no sign that it's stable. In the other limit, if its carbon can also become graphite with no barrier, which may be too easy, the precursor alone first goes on depositing at 475 °C in rev-vdW-DF2. Only bare C atoms and chains become graphite, so any other fragments can jam the face, and delay that by over 100 K. Near or below the simulated amounts of C* and Cl*, DFT's layers rebuild the face or react, so their saturation is unsure, and a real face may go on reacting.", "rev-vdW-DF2": 748.0, "r²SCAN+rVV10": 773.0, "optB88-vdW": 723.0}]}, {"quantity": "the width of the film's window of self-limited growth up to 400 °C, in K (25 for each temperature in it)", "methods_and_checks": ["Our own mean-field simulations of thermal ALD on one face of the film, every 25 °C from 50 to 650 °C, with rate constants from plane-wave DFT: rev-vdW-DF2's structures and vibrations, and each functional's single points. Doses are 10 Pa of the precursor for 2 s and 100 Pa of each co-reactant for 10 s. optB88-vdW is close kin to rev-vdW-DF2, and RPBE has no dispersion, which can give a molecule a false barrier to landing. The model has only the film's own surface and buries free carbon only where a quantity says so, so it can miss the decomposition that ends a real window. It assumes that by-products never return, so that an uphill cycle can run, that a dose of Si or B limits itself, and that just one layer of a compound film can react in a cycle, and mixes freely. It also assumes that H and a co-reactant's own species don't crowd the precursor's, though in DFT's layers they do. Many windows rest on that, so a note gives rev-vdW-DF2's value with shared crowding where it differs. Each cycle has its own list of steps, whose choice can change a carbon-bearing precursor's growth hundreds of times, and decide whether there is any. A full layer can jam, since a step's products need their whole size in it, which can give a false lack of growth. Growth can be very sensitive to those sizes: making one residue 7% smaller cut one cycle's a hundredfold, and giving fragments that differ only in H their own sizes, in place of one, moved some onsets by over 200 K, in several functionals alike. Growth counts as the film's where it's near its composition, the precursor doesn't go on depositing with its residues, and no one foreign solid stays favoured, with over one atom a nm² of its foreign elements on the face, through all the doses (in unlimited growth, the precursor's) of the last cycle, or of most of the last ones where they swing. One usually is after some dose, so a real film may be impure. Growth doesn't count as self-limited where a longer dose of the precursor, or of a co-reactant with Al or Zn, was found to raise the deposit steeply, to several layers. All four functionals put every checked deposition from a halide, a carbonyl or RuO4 too far uphill, by about half of its enthalpy's mean size, so a lack of growth, or etching, may be false even where they agree. This model missed our pass mark against published processes (70% of each outcome right, and temperatures within 50 K, better than guessing their median and 75% in order). So did an earlier version, whose cases guided its changes. It ran at its own doses, on flat faces, and is fitted to no case, but wasn't built blind to any. Growth counted, self-limited or not, at any temperature that the paper tried, unless one foreign solid stayed favoured. The figures are rev-vdW-DF2's. Its new cases are too few for a pass. Of 6 processes that grew the metal, it grew it in 3, but all of those are just old cases with one more dose. In 6 that grew an oxide or a nitride, it grew no metal, but nothing else either. For 7 precursors, its temperatures of decomposition were a mean 219 K from the published ones (42% of the absolute temperature; +162 K with its sign), or 120 K (23%; +40 K) if their carbon can become graphite, against 85 K for guessing their median. Many of the published ones are only upper bounds, and one is disputed. On the old cases, which are no test of the changes, it grew the metal in 19 of the 24 that did (RPBE in 4, and rev-vdW-DF2 in 2 if every adsorbate crowds every other), and wrongly in 3 of the 11 that didn't. It was off by 78 K (16%; +58 K) in 18 lowest reported temperatures of growth, against 47 K for guessing, and by 267 K (50%; +255 K) in 8 of decomposition, or 126 K (24%; +37 K) with graphite, against 86 K. Temperatures outside 50 to 650 °C count as those ends, and without graphite 9 of the 15 precursors didn't decompose below 650 °C. Most of the processes that grew the metal burn the ligands of Ru, Rh or Ir, and none confirms the model's growth from a chloride, or of a silicide or an aluminide. The model also missed our pass mark on published processes for Co, Cu, Ni, Pt, W and four nitrides, with no silicide or aluminide among them. They were listed beforehand, but the model was then changed after runs on closely related cycles, and a few weren't calculated. In rev-vdW-DF2 it grew the metal in 13 of 15 that did (7 if every adsorbate crowds every other, and 4 in RPBE), though two of those were only a Cu precursor's own decomposition. The count stayed at 13 until more of nitrogen's steps were added, which made it 14, but that came after these results had been seen, so the gain is no test. It grew the metal in just 2 of 12 more that had been set aside as poorer tests. It grew a conducting nitride in 2 of 10 that did, and only from 450 °C. Of 28 that gave an oxide, another nitride or nothing, it wrongly grew the conductor in 11 (4 with that crowding), and nothing in 14. With O₂ or O₃ as the only co-reactant, all 12 processes of Co, Cu, Ni and W really gave oxides, but it gave the metal in 7. It was off by a mean 122 K (23% of the absolute temperature; +89 K with its sign) in 11 lowest reported temperatures of growth, most of all on the nitrides, against 79 K for guessing their median. In 11 temperatures of decomposition, many only bounds and none on Cu or Ni, it was off by 264 K (51%; +264 K), or 135 K (26%; +84 K) with graphite, against 66 K. Those figures count as 650 °C the 2 that didn't grow below that, and the 7 that didn't decompose (1 with graphite)."], "members": [{"member": "Ti(C6H6)2", "note": "The precursor's carbon has no sink in the model's main runs, so any that stays shuts the face, and limits the growth by assumption. A lack of deposition by the precursor alone, or a window's upper end, is therefore no sign that it's stable. In the other limit, if its carbon can also become graphite with no barrier, which may be too easy, the precursor alone first goes on depositing at 425 °C in rev-vdW-DF2. Only bare C atoms and chains become graphite, so any other fragments can jam the face, and delay that by over 100 K. Near or below the simulated amounts of Si*, DFT's layers rebuild the face or react, so their saturation is unsure, and a real face may go on reacting.", "rev-vdW-DF2": 0.0, "r²SCAN+rVV10": 0.0, "optB88-vdW": 0.0, "RPBE": 0.0}, {"member": "Ti(CH3)2Cp2", "note": "The precursor's carbon has no sink in the model's main runs, so any that stays shuts the face, and limits the growth by assumption. A lack of deposition by the precursor alone, or a window's upper end, is therefore no sign that it's stable. In the other limit, if its carbon can also become graphite with no barrier, which may be too easy, the precursor alone first goes on depositing at 475 °C in rev-vdW-DF2. Only bare C atoms and chains become graphite, so any other fragments can jam the face, and delay that by over 100 K. Near or below the simulated amounts of Si*, DFT's layers rebuild the face or react, so their saturation is unsure, and a real face may go on reacting.", "rev-vdW-DF2": 0.0, "r²SCAN+rVV10": 0.0, "optB88-vdW": 0.0, "RPBE": 0.0}, {"member": "Ti(CH3)Cl3", "note": "The precursor's carbon has no sink in the model's main runs, so any that stays shuts the face, and limits the growth by assumption. A lack of deposition by the precursor alone, or a window's upper end, is therefore no sign that it's stable. In the other limit, if its carbon can also become graphite with no barrier, which may be too easy, the precursor alone first goes on depositing at 200 °C in rev-vdW-DF2. Only bare C atoms and chains become graphite, so any other fragments can jam the face, and delay that by over 100 K. Near or below the simulated amounts of C* and Si*, DFT's layers rebuild the face or react, so their saturation is unsure, and a real face may go on reacting.", "rev-vdW-DF2": 0.0, "r²SCAN+rVV10": 0.0, "optB88-vdW": 0.0, "RPBE": 0.0}, {"member": "Ti(CH3CH(CH3)O)4", "note": "The precursor's carbon has no sink in the model's main runs, so any that stays shuts the face, and limits the growth by assumption. A lack of deposition by the precursor alone, or a window's upper end, is therefore no sign that it's stable. In the other limit, if its carbon can also become graphite with no barrier, which may be too easy, the precursor alone first goes on depositing at 650 °C in rev-vdW-DF2. Only bare C atoms and chains become graphite, so any other fragments can jam the face, and delay that by over 100 K. Near or below the simulated amounts of O* and Si*, DFT's layers rebuild the face or react, so their saturation is unsure, and a real face may go on reacting.", "rev-vdW-DF2": 0.0, "r²SCAN+rVV10": 0.0, "optB88-vdW": 0.0, "RPBE": 0.0}, {"member": "Ti(N(CH3)2)2Cl2", "note": "Any metal from the precursor by itself grows at this compound face's rates, though it would soon cover the face, so such growth may be false. The precursor's carbon has no sink in the model's main runs, so any that stays shuts the face, and limits the growth by assumption. A lack of deposition by the precursor alone, or a window's upper end, is therefore no sign that it's stable. In the other limit, if its carbon can also become graphite with no barrier, which may be too easy, the precursor alone first goes on depositing at 225 °C in rev-vdW-DF2. Only bare C atoms and chains become graphite, so any other fragments can jam the face, and delay that by over 100 K. Near or below the simulated amounts of C* and Si*, DFT's layers rebuild the face or react, so their saturation is unsure, and a real face may go on reacting.", "rev-vdW-DF2": 0.0, "r²SCAN+rVV10": 0.0, "optB88-vdW": 0.0, "RPBE": 0.0}, {"member": "Ti(N(CH3)2)3Cp", "note": "The precursor's carbon has no sink in the model's main runs, so any that stays shuts the face, and limits the growth by assumption. A lack of deposition by the precursor alone, or a window's upper end, is therefore no sign that it's stable. In the other limit, if its carbon can also become graphite with no barrier, which may be too easy, the precursor alone first goes on depositing at 575 °C in rev-vdW-DF2. Only bare C atoms and chains become graphite, so any other fragments can jam the face, and delay that by over 100 K. Near or below the simulated amounts of Si*, DFT's layers rebuild the face or react, so their saturation is unsure, and a real face may go on reacting.", "rev-vdW-DF2": 0.0, "r²SCAN+rVV10": 0.0, "optB88-vdW": 0.0, "RPBE": 0.0}, {"member": "Ti(N(CH3)2)4", "note": "Any metal from the precursor by itself grows at this compound face's rates, though it would soon cover the face, so such growth may be false. The precursor's carbon has no sink in the model's main runs, so any that stays shuts the face, and limits the growth by assumption. A lack of deposition by the precursor alone, or a window's upper end, is therefore no sign that it's stable. In the other limit, if its carbon can also become graphite with no barrier, which may be too easy, the precursor alone first goes on depositing at 150 °C in rev-vdW-DF2. Only bare C atoms and chains become graphite, so any other fragments can jam the face, and delay that by over 100 K. Near or below the simulated amounts of C* and Si*, DFT's layers rebuild the face or react, so their saturation is unsure, and a real face may go on reacting.", "rev-vdW-DF2": 0.0, "r²SCAN+rVV10": 0.0, "optB88-vdW": 0.0, "RPBE": 0.0}, {"member": "TiBr4", "note": "Near or below the simulated amounts of Si*, DFT's layers rebuild the face or react, so their saturation is unsure, and a real face may go on reacting.", "rev-vdW-DF2": 0.0, "r²SCAN+rVV10": 0.0, "optB88-vdW": 0.0, "RPBE": 0.0}, {"member": "TiCl4", "note": "Near or below the simulated amounts of Cl* and Si*, DFT's layers rebuild the face or react, so their saturation is unsure, and a real face may go on reacting.", "rev-vdW-DF2": 0.0, "r²SCAN+rVV10": 0.0, "optB88-vdW": 0.0, "RPBE": 0.0}, {"member": "TiCpCl3", "note": "The precursor's carbon has no sink in the model's main runs, so any that stays shuts the face, and limits the growth by assumption. A lack of deposition by the precursor alone, or a window's upper end, is therefore no sign that it's stable. In the other limit, if its carbon can also become graphite with no barrier, which may be too easy, the precursor alone first goes on depositing at 475 °C in rev-vdW-DF2. Only bare C atoms and chains become graphite, so any other fragments can jam the face, and delay that by over 100 K. Near or below the simulated amounts of C*, Cl* and Si*, DFT's layers rebuild the face or react, so their saturation is unsure, and a real face may go on reacting.", "rev-vdW-DF2": 0.0, "r²SCAN+rVV10": 0.0, "optB88-vdW": 0.0, "RPBE": 0.0}, {"member": "TiF4", "note": "With shared crowding, 100 K. TiF3 leaves as fast as its vapour pressure in the model allows at 375 to 425 °C in r²SCAN+rVV10; 325 to 350 °C in optB88-vdW. That rate is an upper bound, and the pressure can be several powers of ten off, so any etching, onset or end of growth there is unsure. In rev-vdW-DF2 at 350 to 400 °C a dose converts or removes nearly all of the main solid in the one layer within reach, so with a deeper reach it might go on. Near or below the simulated amounts of Si*, DFT's layers rebuild the face or react, so their saturation is unsure, and a real face may go on reacting.", "RPBE": 0.0}, {"member": "TiI4", "note": "Up to 400 °C the film is etched as TiI3 (which is assumed to be as volatile as TiBr3) in only some functionals (400 °C in r²SCAN+rVV10), so that may be their error. Near or below the simulated amounts of Si*, DFT's layers rebuild the face or react, so their saturation is unsure, and a real face may go on reacting.", "rev-vdW-DF2": 0.0, "r²SCAN+rVV10": 0.0, "optB88-vdW": 0.0, "RPBE": 0.0}]}]}